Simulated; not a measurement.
{"property": "nucleation of a metal on a surface: a small cluster, flat against heaped", "metal": "Ti", "atoms": 2, "substrate": "Rh(111)", "series": ["Ti clusters on Rh(111), by the number of atoms", "Clusters of 2 atoms on Rh(111), by the metal", "Clusters of 2 Ti atoms, by the substrate"], "slab": "The slab was cut from the bulk crystal, and its lowest 32 atoms are held. Its cell has 64 atoms.", "method": "Plane-wave PAW DFT, with a dipole correction, a 3×3 k-mesh and 0.15 eV of Gaussian smearing, from which the energies are extrapolated to none. PBEsol (cutoff 420 eV) chose the structures. r²SCAN+rVV10 (450 eV) and RPBE (420 eV) relaxed those again wherever they give a value, with no wider search. Each of these has its own lattice constant. In the DFT code each final energy had a search for lower electronic states with collinear spins, which doesn't try every magnetic order. There is no spin–orbit, zero-point or thermal term, and no vibrations were calculated. The free atom is in each method's lowest state, which needn't be the real atom's.", "search": "The learned potentials PET-MAD-S v1.6.0 and PET-OMat-S v1.0.0 (with D3) relaxed 200 random, grown and altered starts, and any that split or came within 4.3 Å of its periodic image was dropped. PBEsol at 420 eV on a 2×2 k-mesh shifted off Γ began to relax 4 of their low structures, and went on with 2, of which 2 had the full settings. A potential also chose some of the relaxations' steps, but every structure here ends on DFT's own forces (at most 0.06 eV/Å, or 0.08 in the other relaxed methods).", "definitions": "A cluster is heaped if an atom sits on top of others, or stands over 1.2 Å above one and clearly further from the slab, so an upright one counts. Any other is called flat, and can be tilted, puckered or even three-dimensional. Either may be a saddle. One under which a bond of the slab has parted counts apart, as reacted. Reactions, alloying and defects weren't searched for. But for their difference, the energies are of the lower of flat and heaped, and a positive binding is a gain.", "known_errors": "This method missed our own marks against measurements. In r²SCAN+rVV10, dimers' binding on metals had a median error of 47% (0.09 eV; always guessing the measured median gives 34%), too strong in 6 of 14, with the right sign in 10 of 11 changes over 0.1 eV. Lone atoms' binding, nearly all on metals, had a median error of 26% (0.53 eV; always guessing the measured median gives 15%), too strong in 21 of 26, with the right sign in 48 of 62 changes over 0.1 eV. Whether the flat cluster of six is the lower gave the observed wetting in 50 of 59 pairs, and wrongly said 'wets' in 9 and 'does not wet' in 0, while guessing that metals alone are wetted gets 50. No nitride, silica or passivated face was among these. A search of twice the effort from another seed, on 25 random pairs of this sort, ended over 0.1 eV lower for 8 of 129 structures and as much higher for 1 (by at most 1.2 eV, or 11% of that one's binding against free atoms). It found 6 forms that the first hadn't, and missed 3. With a denser mesh (and a metal one layer thicker) or a wider sheet, the binding per atom of 12 clusters of four against free atoms moved by at most 0.09 eV (2%). Heaped less flat moved by at most 0.11 eV (10% of its mean size), but for one case whose new search missed the lowest heap, by 2.0 eV.", "doubts": ["Some of these results are doubtful; see the notes after them."], "energies_eV": {"binding per atom, against lone adatoms": {"PBEsol": -0.15, "r²SCAN+rVV10": -0.14, "RPBE": -0.11}, "binding of the last atom, against a lone adatom": {"PBEsol": -0.3, "r²SCAN+rVV10": -0.28, "RPBE": -0.22}, "energy per atom over the bulk metal": {"PBEsol": -1.12, "r²SCAN+rVV10": -1.18, "RPBE": -0.99}, "binding per atom, against free atoms": {"PBEsol": 6.94, "r²SCAN+rVV10": 6.06, "RPBE": 5.8}}, "agreement_on_the_sign": {"binding per atom, against lone adatoms": "all 3 methods agree"}, "forms_not_found": {"heaped": "The potentials' search gave no heaped structure, so DFT tried none."}, "reacted_over_the_lowest_intact_in_PBEsol_eV": -0.34, "structures_in_PBEsol": {"surface_cell_ang": [[10.69, 0.0], [5.35, 9.26]], "flat": {"shape": "a line", "raised_atoms": 0, "distances_between_neighbours_ang": [3.27], "each_atom's_nearest_in_the_slab_ang": ["Rh 2.21, Rh 2.25, Rh 2.44", "Rh 2.21, Rh 2.25, Rh 2.44"], "heights_over_the_clean_slab's_highest_atom_but_H_ang": [1.72, 1.72], "largest_move_of_a_slab_atom_but_H_ang": 0.17, "bader_charge_e": 2.15, "atoms'_Hirshfeld_moments_muB": [0.0, 0.0], "moment_of_the_cell_muB": 0.0, "work_function_eV": 3.72, "binding_within_the_cluster_lifted_off_and_frozen_eV": 1.6, "binding_of_that_frozen_cluster_to_the_slab_eV": 12.28, "distance_to_its_periodic_image_ang": 7.4, "atoms_from_its_middle_ang": ["Ti 1.64 0.00 0.00", "Ti -1.64 0.00 0.00"], "nearest_slab_atoms_ang": ["Rh -2.75 0.93 -1.67", "Rh 2.76 0.92 -1.67", "Rh 1.36 -1.53 -1.63", "Rh -1.35 -1.53 -1.63", "Rh 0.00 0.92 -1.56", "Rh -4.02 -1.45 -1.70", "Rh 4.03 -1.45 -1.70"]}, "reacted": {"shape": "a line", "distances_between_neighbours_ang": [3.3], "each_atom's_nearest_in_the_slab_ang": ["Rh 2.26, Rh 2.36, Rh 2.46, Rh 2.53", "Rh 2.28"], "heights_over_the_clean_slab's_highest_atom_but_H_ang": [1.78, 0.2], "slab_bonds_parted": {"Rh–Rh": 6}, "largest_move_of_a_slab_atom_but_H_ang": 2.39, "bader_charge_e": 2.58, "atoms'_Hirshfeld_moments_muB": [0.0, 0.0], "moment_of_the_cell_muB": 0.0, "work_function_eV": 4.3, "distance_to_its_periodic_image_ang": 8.5, "atoms_from_its_middle_ang": ["Ti 0.00 -1.45 0.79", "Ti 0.00 1.45 -0.79"], "nearest_slab_atoms_ang": ["Rh 1.35 -0.87 -0.93", "Rh -1.22 0.75 1.01", "Rh -1.49 -0.90 -0.96", "Rh -0.08 -3.23 -0.90", "Rh 1.28 3.74 -0.97", "Rh 2.64 1.45 -0.98", "Rh -1.42 3.72 -0.96", "Rh -0.07 2.95 -3.09", "Rh 1.25 0.66 -3.11", "Rh -2.80 1.44 -0.97", "Rh -1.39 0.66 -3.11"]}}, "lone_adatom": {"binding_against_the_free_atom_eV": {"PBEsol": 7.09, "r²SCAN+rVV10": 6.2, "RPBE": 5.91}, "in_PBEsol": {"each_atom's_nearest_in_the_slab_ang": ["Rh 2.28, Rh 2.29, Rh 2.29"], "heights_over_the_clean_slab's_highest_atom_but_H_ang": [1.68], "largest_move_of_a_slab_atom_but_H_ang": 0.11, "bader_charge_e": 1.15, "atoms'_Hirshfeld_moments_muB": [0.0], "moment_of_the_cell_muB": 0.0, "work_function_eV": 4.36}}, "free_atom's_unpaired_electrons": {"PBEsol": 4.0, "r²SCAN+rVV10": 4.0, "RPBE": 3.7}, "bulk_metal_cohesive_energy_eV": {"PBEsol": 5.82, "r²SCAN+rVV10": 4.87, "RPBE": 4.81}, "clean_slab_in_PBEsol": {"work_function_eV": 5.29}, "notes_on_the_results": {"doubts": ["With 2 Ti a reacted structure lies lower in PBEsol, so the intact ones that the energies use are only metastable.", "The clean slab is magnetic in r²SCAN+rVV10, which may be an artefact, and the energies there include whatever of that magnetism the metal quenches."]}, "run_times": ["search for a cluster's structures on the learned potential PET-MAD-S v1.6.0, 2 runs (65 to 66 atoms): 103 to 409 s each on 8 vCPUs (AMD EPYC, Intel Xeon).", "search for a cluster's structures on the learned potential PET-OMat-S v1.0.0, 2 runs (65 to 66 atoms): 132 to 277 s each on 8 vCPUs (AMD EPYC).", "PBEsol points of a first look at a cluster (first steps chosen on PET-MAD-S v1.6.0, corrected to them), in the DFT code, 5 runs (65 to 66 atoms): 167 to 213 s each on 8 vCPUs (AMD EPYC, AMD EPYC 9755).", "PBEsol points of a first look at a cluster (first steps chosen on PET-OMat-S v1.0.0, corrected to them), in the DFT code, 2 runs (66 atoms): 125 to 405 s each on 8 vCPUs (AMD EPYC, Intel Xeon).", "PBEsol points that relax a cluster, with the search for lower states (first steps chosen on PET-MAD-S v1.6.0, corrected to them), in the DFT code, 2 runs (65 to 66 atoms): 234 to 698 s each on 16 vCPUs (AMD EPYC, Intel Xeon).", "PBEsol points that relax a cluster, with the search for lower states (first steps chosen on PET-OMat-S v1.0.0, corrected to them), in the DFT code (66 atoms): 276 s on 16 vCPUs (AMD EPYC).", "r²SCAN+rVV10 points that relax a cluster, with the search for lower states (first steps chosen on PET-MAD-S v1.6.0, corrected to them), in the DFT code, 2 runs (65 to 66 atoms): 442 to 648 s each on 16 vCPUs (AMD EPYC).", "RPBE points that relax a cluster, with the search for lower states (first steps chosen on PET-MAD-S v1.6.0, corrected to them), in the DFT code, 2 runs (65 to 66 atoms): 426 to 653 s each on 16 vCPUs (AMD EPYC, Intel Xeon).", "PBEsol single points of a cluster lifted off its slab, with the search for lower states, in the DFT code (2 atoms): 42 s on 8 vCPUs (Intel Xeon).", "r²SCAN+rVV10 relaxation of a bulk metal in the DFT code, 2 runs (1 to 2 atoms): 9 to 12 s each on 8 vCPUs (AMD EPYC).", "r²SCAN+rVV10 relaxation of a clean slab (64 atoms): 2,355 s on 16 vCPUs (Intel Xeon).", "PBEsol relaxation of a bulk metal in the DFT code, 2 runs (1 to 2 atoms): 8 to 9 s each on 8 vCPUs (AMD EPYC).", "PBEsol relaxation of a clean slab, 2 runs (64 atoms): 54 to 600 s each on 16 vCPUs (AMD EPYC, Intel Xeon).", "test of whether clusters break a slab's bonds, on the learned potential PET-MAD-S v1.6.0 (68 atoms): 177 s on 4 vCPUs (AMD EPYC).", "test of whether clusters break a slab's bonds, on the learned potential PET-OMat-S v1.0.0 (68 atoms): 120 s on 4 vCPUs (AMD EPYC).", "PBEsol points that relax a cluster (first steps chosen on PET-MAD-S v1.6.0, corrected to them), in the DFT code (65 atoms): 89 s on 8 vCPUs (AMD EPYC).", "RPBE relaxation of a bulk metal in the DFT code, 2 runs (1 to 2 atoms): 8 to 9 s each on 8 vCPUs (AMD EPYC).", "RPBE relaxation of a clean slab, 2 runs (64 atoms): 99 to 563 s each on 16 vCPUs (Intel Xeon).", "PBEsol single point of a clean slab, with the search for lower states, in the DFT code (64 atoms): 215 s on 16 vCPUs (AMD EPYC).", "PBEsol states of a free atom in the DFT code (1 atoms): 24 s on 8 vCPUs (AMD EPYC).", "r²SCAN+rVV10 single point of a clean slab, with the search for lower states, in the DFT code (64 atoms): 660 s on 16 vCPUs (Intel Xeon).", "r²SCAN+rVV10 states of a free atom in the DFT code (1 atoms): 146 s on 8 vCPUs (AMD EPYC).", "RPBE single point of a clean slab, with the search for lower states, in the DFT code (64 atoms): 934 s on 16 vCPUs (Intel Xeon).", "RPBE states of a free atom in the DFT code (1 atoms): 65 s on 8 vCPUs (AMD EPYC)."]}